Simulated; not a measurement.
{"material": "Fm-3m PbS(100) on Fm-3m NaI(100)", "family": "junctions of semiconductors and insulators", "design": {"substrate": "NaI", "film": "PbS", "fit": 1}, "method": "One abrupt interface between two stoichiometric slabs in vacuum, at 0 K, with the film strained to the substrate. Indices are on the axes of each space group's standard setting. Each crystal was relaxed beforehand in r²SCAN+rVV10 in VASP. The learned potential PET-MAD ranked its faces and endings, and with D3 chose the arrangement, and but for magnetic metals and some other magnets set the film's thinning and inner displacements and each slab's far face, which DFT holds as they are. r²SCAN+rVV10 in our DFT code (PAW, 480 eV, dipole correction) relaxed up to 6 Å on each side of the interface, and the same atoms of each slab alone, for up to three pairs of endings. The values are those of the pair with the highest work of separation less the cost of its two cuts, which is the potential's less what the bare slabs gain in DFT. Band edges are those of the unstrained bulk crystals in HSE06, plus any spin–orbit shift, lined up by the atoms' potentials in each slab's middle, and followed to the interface along any field there. The spin–orbit shifts of PbS are HSE06's own, on that build. They're how far the whole zone's edges move, against the mean potential, when the coupling is turned on. The spin–orbit shifts of NaI are from r²SCAN in VASP.", "check_against_measurements": {"summary": "The valence offsets were compared with published measurements on 103 pairs, whatever face was measured, and the conduction offsets on 40, many of them derived from measured gaps. They were 0.91 and 0.93 eV off (root mean square). Half of the valence offsets were within 0.38 eV, but 19 missed by over 1 eV, and the worst by 3.9 eV. Sorted afterwards, those with a face that is said to be made neutral by a partly filled plane, or with a warning of a field, did no better than predicting no change, and those with a gap of over 6 eV were about 1.2 eV off. The work and the dipole are unchecked. About a fifth of the library was added after this comparison: most of its magnets, ordered alloys and semimetals, every crystal of over 24 atoms, and those with Pr, Nd or a noble gas.", "properties": {"valence offset": {"bar": "missed, with a mean error in a change of 0.92 eV, against a bar of 0.35 and 1.76 for predicting no change", "least_change_taken_as_resolved": "0.95 eV"}, "conduction offset": {"bar": "missed, with a mean error in a change of 0.70 eV, against a bar of 0.35 and 1.42 for predicting no change", "least_change_taken_as_resolved": "0.95 eV"}}}, "known_limit": "Our DFT code often warns that a k-mesh, which is shifted off Γ, lacks the crystal's symmetry. For 107 bulk crystals with that warning, the HSE06 gaps were within 0.1 eV of VASP's. Its effect on the slabs is untested.", "warnings": ["Nothing tests how far the two crystals would react in time, or whether this interface could be grown. Other faces, endings or oxygen contents can give very different values."], "caution": "Some of these results are doubtful; see the notes after them.", "substrate": {"formula": "NaI", "space_group": "Fm-3m", "lattice_lengths_A": [6.381, 6.381, 6.381], "face": "(100)", "cells_in_the_ending": 1, "outer_planes_before_relaxing": "NaI, NaI at 3.2 Å", "on_the_relaxed_bare_face": "each element's outermost atom lies at a depth of 0.0 Å for I and 0.2 Å for Na", "hse06_gap_eV": 4.47, "r2scan_rvv10_gap_without_spin_orbit_coupling_eV": 4.49, "spin_orbit_coupling_included": true, "bare_ionisation_energy_eV": 6.12, "bare_electron_affinity_eV": 1.65}, "film": {"formula": "PbS", "space_group": "Fm-3m", "lattice_lengths_A": [5.944, 5.944, 5.944], "face": "(100)", "cells_in_the_ending": 1, "outer_planes_before_relaxing": "PbS, PbS at 3.0 Å", "on_the_relaxed_bare_face": "each element's outermost atom lies at a depth of 0.0 Å for Pb and 0.1 Å for S", "note": "The lattice lengths are the unstrained crystal's, and the bare levels the strained film's.", "hse06_gap_eV": 0.3, "r2scan_rvv10_gap_without_spin_orbit_coupling_eV": 0.59, "spin_orbit_coupling_included": true, "bare_ionisation_energy_eV": 4.15, "bare_electron_affinity_eV": 3.85}, "fit": "5 cells of PbS(100) on 4 of NaI(100), with [031] along [011], in 81.4 Å² and 128 atoms; the film is strained by −4.0% and −4.0% in the plane and +1.2% along its normal", "values": {"valence_offset_eV": 2.03, "conduction_offset_eV": -2.14, "work_of_separation_J_per_m2": 0.28, "shortest_distance_across_A": 3.03, "interface_dipole_eV": 0.07, "alignment": "straddling (type I), with the lower conduction edge in PbS and the higher valence edge in PbS"}, "standard_errors": {}, "definitions": {"valence_offset_eV": "The film's valence edge less the substrate's.", "conduction_offset_eV": "The film's conduction edge less the substrate's.", "work_of_separation_J_per_m2": "The energy to part the interface into two relaxed slabs, with the film still strained.", "shortest_distance_across_A": "The shortest distance between an atom of the substrate and one of the film.", "interface_dipole_eV": "How far joining raises the film's levels against the substrate's, from where a common vacuum level puts them."}, "search": ["the learned potential PET-MAD, with D3's dispersion, relaxed 32 placings, and has a work of separation of 0.30 J/m² for this one", "NaI ends, before relaxing and in one cell of its face, in NaI, NaI at 3.2 Å", "PbS ends, before relaxing and in one cell of its face, in PbS, PbS at 3.0 Å"], "other_endings": [], "bonding": "shortest distance across 3.03 Å (S–Na, the film's atom first); contacts within 1.17 times their covalent radii and 0.7 Å of both atoms' shortest: S–Na 1.2 per nm² at 3.03 Å, Pb–Na 1.2 per nm² at 3.61 Å", "structure": {"cell_A": [[9.024, 0.0, 0.0], [0.0, 9.024, 0.0], [0.0, 0.0, 53.76]], "symbols": "Na I Na I Na I Na I Na I Na I Na I Na I Na I Na I Na I Na I Na I Na I Na I Na I Na I Na I Na I Na I Na I Na I Na I Na I Pb S Pb S Pb S Pb S Pb S Pb S Pb S Pb S Pb S Pb S Pb S Pb S Pb S Pb S Pb S Pb S Pb S Pb S Pb S Pb S Pb S Pb S Pb S Pb S Pb S Pb S Pb S Pb S Pb S Pb S Pb S Pb S Pb S Pb S Pb S Pb S Pb S Pb S Pb S Pb S", "substrate_atoms": 48, "positions_from_the_learned_potential_A": [[2.26, 2.26, 6.77], [0.01, 9.02, 6.6], [0.01, 0.0, 9.81], [2.26, 2.26, 9.87], [2.26, 2.26, 13.03], [0.0, 0.0, 13.03], [0.0, 0.0, 16.22], [2.26, 2.26, 16.22], [2.28, 2.27, 19.36], [9.02, 9.02, 19.38], [9.01, 0.0, 22.39], [2.29, 2.2, 22.61], [2.26, 6.77, 6.77], [0.01, 4.51, 6.6], [0.01, 4.52, 9.81], [2.26, 6.77, 9.87], [2.26, 6.77, 13.03], [0.0, 4.51, 13.03], [0.0, 4.51, 16.22], [2.26, 6.77, 16.22], [2.27, 6.74, 19.35], [9.02, 4.51, 19.4], [9.01, 4.52, 22.43], [2.19, 6.72, 22.61], [6.78, 2.26, 6.77], [4.52, 9.02, 6.6], [4.52, 0.0, 9.81], [6.77, 2.26, 9.87], [6.77, 2.26, 13.03], [4.51, 0.0, 13.03], [4.51, 0.0, 16.22], [6.77, 2.26, 16.22], [6.75, 2.28, 19.36], [4.51, 9.02, 19.39], [4.49, 9.01, 22.43], [6.82, 2.3, 22.62], [6.78, 6.77, 6.77], [4.52, 4.51, 6.6], [4.52, 4.52, 9.81], [6.77, 6.77, 9.87], [6.77, 6.77, 13.03], [4.51, 4.51, 13.03], [4.51, 4.51, 16.22], [6.77, 6.77, 16.22], [6.74, 6.75, 19.35], [4.51, 4.51, 19.52], [4.51, 4.51, 22.84], [6.72, 6.83, 22.62], [8.17, 6.3, 47.16], [0.05, 9.01, 47.02], [0.05, 9.01, 44.22], [8.17, 6.3, 44.32], [8.16, 6.3, 41.12], [0.04, 9.01, 41.12], [0.04, 9.01, 38.11], [8.16, 6.3, 38.11], [8.16, 6.3, 35.1], [0.04, 9.01, 35.1], [0.04, 9.01, 32.09], [8.16, 6.3, 32.09], [8.18, 6.29, 29.0], [0.05, 9.01, 28.84], [0.05, 9.0, 26.04], [8.18, 6.29, 26.24], [0.95, 2.69, 47.16], [1.85, 5.4, 47.02], [1.85, 5.4, 44.22], [0.95, 2.69, 44.32], [0.95, 2.69, 41.12], [1.85, 5.4, 41.12], [1.85, 5.4, 38.11], [0.95, 2.69, 38.11], [0.95, 2.69, 35.1], [1.85, 5.4, 35.1], [1.85, 5.4, 32.09], [0.95, 2.69, 32.09], [0.94, 2.7, 29.0], [1.87, 5.41, 28.92], [1.86, 5.45, 26.02], [0.94, 2.7, 26.25], [4.56, 4.49, 47.16], [5.46, 7.2, 47.02], [5.46, 7.2, 44.22], [4.56, 4.5, 44.32], [4.56, 4.5, 41.12], [5.46, 7.21, 41.12], [5.46, 7.21, 38.11], [4.56, 4.5, 38.11], [4.56, 4.5, 35.1], [5.46, 7.21, 35.1], [5.46, 7.21, 32.09], [4.56, 4.5, 32.09], [4.56, 4.5, 28.93], [5.47, 7.19, 28.93], [5.51, 7.19, 26.02], [4.56, 4.5, 25.95], [6.37, 0.88, 47.16], [7.27, 3.59, 47.02], [7.26, 3.59, 44.22], [6.36, 0.89, 44.32], [6.36, 0.89, 41.12], [7.26, 3.6, 41.12], [7.26, 3.6, 38.11], [6.36, 0.89, 38.11], [6.36, 0.89, 35.1], [7.26, 3.6, 35.1], [7.26, 3.6, 32.09], [6.36, 0.89, 32.09], [6.35, 0.88, 29.0], [7.26, 3.59, 28.92], [7.26, 3.53, 26.02], [6.35, 0.87, 26.25], [2.76, 8.1, 47.16], [3.66, 1.79, 47.02], [3.66, 1.79, 44.22], [2.75, 8.11, 44.32], [2.75, 8.11, 41.12], [3.65, 1.79, 41.12], [3.65, 1.79, 38.11], [2.75, 8.11, 38.11], [2.75, 8.11, 35.1], [3.65, 1.79, 35.1], [3.65, 1.79, 32.09], [2.75, 8.11, 32.09], [2.77, 8.12, 29.0], [3.66, 1.81, 28.91], [3.6, 1.8, 26.02], [2.76, 8.12, 26.24]], "relaxed_positions_A": [[2.26, 2.26, 6.77], [0.01, 9.02, 6.6], [0.01, 0.0, 9.81], [2.26, 2.26, 9.87], [2.26, 2.26, 13.03], [0.0, 0.0, 13.03], [0.0, 0.0, 16.22], [2.26, 2.26, 16.22], [2.28, 2.27, 19.42], [9.02, 9.02, 19.37], [9.02, 0.0, 22.44], [2.29, 2.21, 22.63], [2.26, 6.77, 6.77], [0.01, 4.51, 6.6], [0.01, 4.52, 9.81], [2.26, 6.77, 9.87], [2.26, 6.77, 13.03], [0.0, 4.51, 13.03], [0.0, 4.51, 16.22], [2.26, 6.77, 16.22], [2.27, 6.74, 19.41], [9.02, 4.51, 19.4], [9.02, 4.51, 22.52], [2.2, 6.73, 22.63], [6.78, 2.26, 6.77], [4.52, 9.02, 6.6], [4.52, 0.0, 9.81], [6.77, 2.26, 9.87], [6.77, 2.26, 13.03], [4.51, 0.0, 13.03], [4.51, 0.0, 16.22], [6.77, 2.26, 16.22], [6.75, 2.28, 19.41], [4.51, 9.02, 19.4], [4.5, 9.02, 22.52], [6.81, 2.29, 22.63], [6.78, 6.77, 6.77], [4.52, 4.51, 6.6], [4.52, 4.52, 9.81], [6.77, 6.77, 9.87], [6.77, 6.77, 13.03], [4.51, 4.51, 13.03], [4.51, 4.51, 16.22], [6.77, 6.77, 16.22], [6.74, 6.75, 19.41], [4.51, 4.51, 19.48], [4.52, 4.51, 22.94], [6.73, 6.82, 22.63], [8.17, 6.29, 47.13], [0.05, 9.01, 46.99], [0.05, 9.01, 44.19], [8.17, 6.3, 44.29], [8.17, 6.3, 41.09], [0.05, 9.01, 41.09], [0.05, 9.01, 38.08], [8.17, 6.3, 38.08], [8.17, 6.3, 35.07], [0.05, 9.01, 35.07], [0.05, 9.01, 32.06], [8.17, 6.3, 32.06], [8.18, 6.29, 29.0], [0.05, 9.01, 28.85], [0.05, 9.01, 26.04], [8.18, 6.29, 26.2], [0.96, 2.68, 47.13], [1.86, 5.4, 46.99], [1.85, 5.4, 44.19], [0.95, 2.69, 44.29], [0.95, 2.69, 41.09], [1.85, 5.4, 41.09], [1.85, 5.4, 38.08], [0.95, 2.69, 38.08], [0.95, 2.69, 35.07], [1.85, 5.4, 35.07], [1.85, 5.4, 32.06], [0.95, 2.69, 32.06], [0.94, 2.7, 29.0], [1.87, 5.4, 28.95], [1.86, 5.44, 26.07], [0.94, 2.7, 26.21], [4.56, 4.49, 47.13], [5.47, 7.2, 46.99], [5.46, 7.2, 44.19], [4.56, 4.49, 44.29], [4.56, 4.5, 41.09], [5.46, 7.2, 41.09], [5.46, 7.2, 38.08], [4.56, 4.5, 38.08], [4.56, 4.5, 35.07], [5.46, 7.2, 35.07], [5.46, 7.2, 32.06], [4.56, 4.5, 32.06], [4.56, 4.5, 28.97], [5.47, 7.19, 28.95], [5.51, 7.19, 26.07], [4.56, 4.5, 25.96], [6.37, 0.88, 47.13], [7.27, 3.59, 46.99], [7.27, 3.59, 44.19], [6.37, 0.88, 44.29], [6.36, 0.89, 41.09], [7.27, 3.59, 41.09], [7.27, 3.59, 38.08], [6.36, 0.89, 38.08], [6.36, 0.89, 35.07], [7.27, 3.59, 35.07], [7.27, 3.59, 32.06], [6.36, 0.89, 32.06], [6.36, 0.88, 29.0], [7.25, 3.59, 28.94], [7.26, 3.55, 26.07], [6.36, 0.87, 26.21], [2.76, 8.1, 47.13], [3.66, 1.79, 46.99], [3.66, 1.79, 44.19], [2.76, 8.1, 44.29], [2.75, 8.11, 41.09], [3.66, 1.79, 41.09], [3.66, 1.79, 38.08], [2.75, 8.11, 38.08], [2.75, 8.11, 35.07], [3.66, 1.79, 35.07], [3.66, 1.79, 32.06], [2.75, 8.11, 32.06], [2.76, 8.11, 29.0], [3.65, 1.81, 28.94], [3.62, 1.8, 26.07], [2.77, 8.12, 26.21]], "largest_force_eV_per_A": 0.032}, "notes_on_the_results": {"warnings": ["Spin–orbit coupling may close or invert PbS's gap, so its edges may be out by a few tenths of an eV.", "The comparison with measurements had no search of the whole zone, and took every spin–orbit shift from r²SCAN, so it doesn't test how the edges of PbS are found here."]}, "run_times": ["structure search with the learned potential PET-MAD and D3 (128 atoms): 158 s on 16 vCPUs (AMD EPYC).", "r²SCAN+rVV10 potentials and edges of a bulk crystal in our DFT code, 2 runs (2 atoms): 5 to 7 s each on 16 vCPUs (AMD EPYC, Intel Xeon).", "HSE06 band edges of a bulk crystal in our DFT code, 2 runs (2 atoms): 5 to 8 s each on 16 vCPUs (AMD EPYC).", "r²SCAN+rVV10 relaxation of a slab in our DFT code, 3 runs (48 to 128 atoms): 32 to 270 s each on 16 vCPUs (AMD EPYC).", "r²SCAN+rVV10 single point of a slab in our DFT code, 3 runs (48 to 128 atoms): 46 to 261 s each on 16 vCPUs (AMD EPYC, Intel Xeon).", "HSE06 band edges of NaI, at listed points and over the zone, in our DFT code (2 atoms): 7 s on 16 vCPUs (AMD EPYC).", "HSE06 band edges of PbS, at listed points and over the zone, in our DFT code (2 atoms): 9 s on 16 vCPUs (AMD EPYC).", "HSE06 band edges of PbS over the zone, without and with spin–orbit coupling, each started from r²SCAN, in our DFT code (2 atoms): 54 s on 16 vCPUs (Intel Xeon)."]}